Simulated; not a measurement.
{"formula": "FrTl2IF2", "space_group": "P2_1/m", "property": "orbital make-up of the electronic states", "method": {"name": "r²SCAN+rVV10, with Löwdin's projections of the states", "program": "our DFT code", "known_error": "In our tests on 61 crystals, our DFT code and VASP agreed within 0.05 eV on a centre and 1 point on a share nine times in ten, but another choice of orbitals often changes a share by 10 to 60% of itself, and typically moves a centre by 0.1 eV, or by 0.3 for an early metal's d and 0.7 for a metal's p."}, "notes": ["Our DFT code projects the states on free atoms' orbitals, made orthogonal by Löwdin's method, and our own script averages over energy, so counts and shares are approximate.", "A shell's centre is the mean energy of the middle 80% of its filled states, over all its element's atoms, and its marks are the means around their 10% and 90% points. Its count includes its share of the bonds, so a formally empty shell has one too.", "What a shell has below the lowest energy that is counted, as in the 2s bands of N, O and F, is left out, so its count can be short.", "Energies are from the valence-band top, and states are counted down to −12 eV, or −17 for Tl 6s. A shell may have gaps between its marks, so its centre is a mean and needn't be a level. Weight in a distant band can pull a mark far out, and the centre too.", "The shares of the highest filled and the lowest empty state are means over any states that are degenerate with them. Those within 0.3 eV can differ, since a flatter band nearby can outweigh that state.", "The rest of the states lies in shells that aren't named, such as most elements' outer s, or in no orbital, as between the atoms. Most metals' empty p shells aren't projected on, so their neighbours' counts and shares take in part of that weight.", "These states are calculated without spin–orbit coupling, which would split I 5p and Tl 6p.", "The remaining notes are on the crystal's structure and ground state.", "Nearly all the compounds of Fr from which the hull is built are copies of like elements' compounds, so a missing competing phase is likelier than usual.", "Without spin–orbit coupling, the gap in r²SCAN+rVV10 of a halide of Tl or Pb is typically about 10% too narrow.", "With spin–orbit coupling a gap in r²SCAN+rVV10 is usually too narrow, so it needn't be nearer the real one than the gap without."], "values": {"filled_shells": {"Tl 6s": {"electrons_per_atom": 1.8, "centre_eV": -3.19, "lower_mark_eV": -5.2, "upper_mark_eV": -0.4}, "Tl 6p": {"electrons_per_atom": 0.7, "centre_eV": -2.72, "lower_mark_eV": -8.2, "upper_mark_eV": -0.6}, "I 5p": {"electrons_per_atom": 5.4, "centre_eV": -0.86, "lower_mark_eV": -2.2, "upper_mark_eV": -0.2}, "F 2p": {"electrons_per_atom": 5.7, "centre_eV": -2.8, "lower_mark_eV": -4.9, "upper_mark_eV": -1.6}}, "shares_within_0.3_eV_of_the_valence_band_top_percent": {"I 5p": 63, "Tl 6s": 23, "F 2p": 9, "Tl 6p": 3, "the rest": 2}, "shares_within_0.3_eV_of_the_conduction_band_bottom_percent": {"Tl 6p": 75, "I 5p": 4, "F 2p": 3, "Tl 6s": 2, "the rest": 15}, "shares_of_the_highest_filled_state_percent": {"I 5p": 66, "Tl 6s": 23, "F 2p": 8, "Tl 6p": 1, "the rest": 1}, "shares_of_the_lowest_empty_state_percent": {"Tl 6p": 74, "F 2p": 4, "I 5p": 2, "Tl 6s": 1, "the rest": 19}}, "structure": {"cell": {"a": 7.233, "b": 6.699, "c": 7.755, "beta": 97.93}, "sites": [["Fr", "2e", 0.1674, 0.25, 0.4636], ["Tl", "2e", 0.1013, 0.25, 0.972], ["Tl", "2e", 0.609, 0.25, 0.187], ["I", "2e", 0.6622, 0.25, 0.7558], ["F", "4f", 0.1345, 0.5187, 0.7634]], "relaxed_in": "r²SCAN+rVV10", "starting_structure": "a guess, made by putting other elements into another crystal's structure, with its cell estimated from like compounds, by learned potentials and a fit to DFT's volumes"}, "ground_state": {"method": "r²SCAN+rVV10", "program": "our DFT code", "energy_above_hull_meV_per_atom": 26, "magnetic_order": "none"}, "run_times": {"this_property": ["Our DFT code, r²SCAN+rVV10 single point with density of states (12 atoms, 4×4×4 k-mesh, 576-point k-mesh for the density of states): 60 s on 16 vCPUs (Intel Xeon)."]}}